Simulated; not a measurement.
{"property": "local vibrational modes of a defect", "host": "monoclinic ZrO₂", "formula": "ZrO2", "defect": "Nb on a site of Zr paired with Si on a site of Zr", "symbol": "Nb_Zr–Si_Zr", "charge": "0", "space_group_of_the_host": "P2_1/c", "series": ["Local modes of Si on a site of Zr paired with another defect, in monoclinic ZrO₂", "Local modes of Nb_Zr–Si_Zr in monoclinic ZrO₂, by charge", "Local modes of Nb_Zr–Si_Zr(0) across hosts"], "method": "Every value is calculated by DFT, and not measured, in the plane-wave PAW program VASP 6.6.1, and is in the meta-GGA r²SCAN unless it's under another method's name. The cell has 72 sites, on the lattice of r²SCAN in our DFT code, with one mean-value k-point, a cutoff of 500 eV and the PAW files Nb_sv_GW, O_GW_new, Si and Zr_sv_GW. Each run began with a rough one in PBEsol. The form and spin that it starts from were the lowest at this charge in HSE06, in a search of many sites, shapes and spins in our DFT code, on an earlier build, in which this charge is stable for some Fermi levels. That leaves out states whose carrier spreads into the host's bands. Such a search misses a lower form in about 4% of cases. r²SCAN relaxed that start, and moved the light atom (Si#1) by ±0.02 Å along three axes. The other force constants began as the perfect supercell's in r²SCAN, with guessed springs for new bonds. Those that a local mode needs were then calculated, by further moves along it, until at least 95% of it lay along calculated moves. That analysis is by our own code. To compare methods, the screened hybrid HSE06 and the GGAs PBEsol and RPBE were each set to relax the defect in that cell, and to move it there along the highest of those modes, up to three (only the highest of a degenerate set), allowing for a small change in their shape. All keep that one lattice. Each method's own would change its values. There is no dispersion term, spin–orbit coupling, temperature or zero-point expansion of the lattice.", "lab_check": "For modes of heavier atoms, r²SCAN passed a check against 45 measured lines in semiconductors, with none in an oxide. It found no mode for one. Its harmonic values of the rest were 2.0% off on average and 9% at worst, and its changes between defects in one host were 8% off, with the right sign in 269 of the 270 that were over 3%. HSE06 was about 2% off, and PBEsol and RPBE 3 to 4% too low. Over both H and heavier atoms, 45 isotope shifts were 4.6% off. Most of the measured lines were read in abstracts, reviews and tables, and no mode in a gap of the host's bands was among them.", "known_error": "In 95 defects in oxides, nitrides and other crystals with wide gaps, a cell of about twice this size changed local modes by 0.5% on average and 2.6% at most, but for one that relaxed otherwise. A 2×2×2 k-mesh changed those of about 120 defects by 0.2% on average and 3% at most. Harder PAW files at 950 eV changed 115 defects' modes by 0.5% on average and 7% at most. Moving every atom changed three defects' by at most 0.2%. A mode near a band's edge can count as local in one cell and not in another, and one can be missed if it's weakly localised, above all in a gap, or if it lies mostly on a displaced neighbour. Under 1,000 cm⁻¹ HSE06's values, which come from its forces, are now and then rough. ", "definitions": "A local mode here lies outside the perfect crystal's phonon bands (over 1% above their top, or in a gap and 2.5% clear of them), and has at least 30% of its kinetic energy on the light atoms and their neighbours. The defect's other atoms may have modes of their own, which are given apart, and only where they were calculated and lie over 2% above the bands. The point group is that of the atoms within about 3 Å of the defect, to 0.05 Å. Modes that it makes degenerate are given as one, at their mean, since the cell's shape and its k-points can split them, and can lower the point group too. Wavenumbers are harmonic unless they're called anharmonic, and are for each element's commonest isotope. Whether a mode shows in infrared absorption or Raman scattering isn't calculated. A light atom's force constants and own wavenumbers are with every other atom held, along its three principal axes, and aren't lines of a spectrum. Its quartiles are those of the wavenumbers among which its kinetic energy along that axis is shared once all atoms move. Inside the host's bands these are rough, since they rest mostly on the perfect crystal's force constants, and are no sharp lines. A small v is a vacancy.", "structure_in_r²SCAN": {"shape": "One Nb lies on a 7-fold site of Zr, with 7 O at 2.01 to 2.50 Å. One Si lies 0.57 Å from a 7-fold site of Zr, with 4 O at 1.64 to 1.72 Å. Those two atoms are 3.79 Å apart.", "point_group": "C1", "atoms_Å": {"Si#1": "0.000 0.000 0.000", "O#2": "1.285 0.978 0.280", "O#3": "0.524 -1.377 -0.741", "O#4": "-1.027 0.925 -0.961", "O#5": "0.061 -0.585 1.612", "Nb#6": "-2.316 0.223 -2.986"}, "largest_force_left_eV/Å": 0.004}, "electrons_in_r²SCAN": {"net_spin_μB": 1, "moments_in_the_atoms'_spheres_μB": {"Nb#6": 0.66}, "least_gap_within_one_spin_at_the_k_point_eV": 0.91, "energies_of_other_net_spins_above_it_unrelaxed_eV": {"3 μB": 4.09}}, "top_of_the_host's_phonon_bands_in_r²SCAN": "806 cm⁻¹, from the force constants of a perfect cell of 144 sites. Those lack the long-range field of the longest longitudinal optical waves, which may lie higher, or in a gap. Without that field a gap among the optical bands can also close, and a mode in it then isn't listed.", "local_modes": [{"r²SCAN_wavenumber_cm⁻¹": 947, "degeneracy": 1, "lies": "17% above the host's phonon bands", "motion": "It mainly stretches O#2–Si#1.", "shares_of_its_kinetic_energy": {"O#2": 0.72, "Si#1": 0.2, "O#5": 0.04}, "moves_for_a_longest_of_1": {"Si#1": "-0.28 -0.24 -0.13", "O#2": "0.75 0.66 0.04", "O#5": "-0.06 -0.12 0.19"}, "changes_of_bonds_with_those_moves": {"Si#1–O#2": 1.38, "Si#1–O#3": -0.17, "Si#1–O#5": 0.27}, "isotopes_in_r²SCAN": [{"change": "³⁰Si in place of ²⁸Si at Si#1", "wavenumber_cm⁻¹": 941, "shift_cm⁻¹": -5.9}, {"change": "¹⁸O in place of ¹⁶O at O#2", "wavenumber_cm⁻¹": 909, "shift_cm⁻¹": -37.7}], "by_method_cm⁻¹": {"r²SCAN": 947, "HSE06": 949, "PBEsol": 908, "RPBE": 920, "r²SCAN on a shifted 2×2×2 k-mesh": 947}, "methods'_range_as_%_of_their_mean": 4.4}, {"r²SCAN_wavenumber_cm⁻¹": 874, "degeneracy": 1, "lies": "8% above the host's phonon bands", "motion": "It mainly stretches O#3–Si#1.", "shares_of_its_kinetic_energy": {"O#3": 0.64, "Si#1": 0.26, "O#5": 0.04}, "moves_for_a_longest_of_1": {"Si#1": "-0.14 0.44 0.13", "O#2": "0.08 0.08 -0.02", "O#3": "0.26 -0.79 -0.55", "O#5": "-0.04 -0.10 0.21"}, "changes_of_bonds_with_those_moves": {"Si#1–O#3": 1.46, "Si#1–O#4": -0.29, "Si#1–O#5": 0.26}, "isotopes_in_r²SCAN": [{"change": "³⁰Si in place of ²⁸Si at Si#1", "wavenumber_cm⁻¹": 866, "shift_cm⁻¹": -7.4}, {"change": "¹⁸O in place of ¹⁶O at O#3", "wavenumber_cm⁻¹": 844, "shift_cm⁻¹": -30.0}], "by_method_cm⁻¹": {"r²SCAN": 874, "HSE06": 880, "PBEsol": 836, "RPBE": 842, "r²SCAN on a shifted 2×2×2 k-mesh": 873}, "methods'_range_as_%_of_their_mean": 5.1}], "light_atoms_in_r²SCAN": [{"atom": "Si#1", "neighbours_Å": {"O#2": 1.638, "O#3": 1.65, "O#4": 1.683, "O#5": 1.716}, "principal_axes": [{"axis": "0.51 0.66 0.55", "force_constant_eV/Å²": 41.6, "own_wavenumber_cm⁻¹": 636, "quartiles_cm⁻¹": [380, 550, 870]}, {"axis": "-0.53 0.75 -0.40", "force_constant_eV/Å²": 38.1, "own_wavenumber_cm⁻¹": 609, "quartiles_cm⁻¹": [340, 540, 790]}, {"axis": "0.67 0.09 -0.73", "force_constant_eV/Å²": 25.9, "own_wavenumber_cm⁻¹": 502, "quartiles_cm⁻¹": [250, 410, 650]}]}], "bonds_by_method_Å": {"mean from Si#1 to O#2, O#3 and O#4": {"r²SCAN": 1.657, "HSE06": 1.655, "PBEsol": 1.675, "RPBE": 1.673, "r²SCAN on a shifted 2×2×2 k-mesh": 1.657}}, "host_crystal": {"primitive_cell_Å": ["5.1534 0.0000 -0.0098", "0.0000 5.2249 0.0000", "-0.8617 0.0000 5.2606"], "supercell_matrices": {"72 sites": [[-1, 1, 1], [-1, -1, 1], [1, 0, 2]]}}, "run_times": ["r²SCAN relaxation, force constants and local modes, in VASP, in the small cell (72 atoms): 5,987 s on 16 vCPUs (Intel Xeon).", "HSE06 relaxation and displacements, in VASP, in the small cell (72 atoms): 16,634 s on 32 vCPUs (AMD EPYC).", "PBEsol relaxation and displacements, in VASP, in the small cell (72 atoms): 1,077 s on 16 vCPUs (Intel Xeon).", "RPBE relaxation and displacements, in VASP, in the small cell (72 atoms): 964 s on 16 vCPUs (AMD EPYC).", "r²SCAN relaxation and displacements, in VASP, in the small cell, on a 2×2×2 k-mesh (72 atoms): 2,885 s on 32 vCPUs (AMD EPYC).", "r²SCAN single point at another spin, in VASP, in the small cell (72 atoms): 308 s on 16 vCPUs (AMD EPYC)."]}